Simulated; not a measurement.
{"title": "The binding of Al–Al pairs in NiSi", "host": {"structure": "MnP type", "space_group": "Pnma (62)", "sites_in_the_supercell": 96, "its_shortest_side_Å": 11.1}, "method": "Plane-wave PAW DFT in VASP 6.6.1, at 0 K and with no zero-point energy, in one periodic supercell of the ideal crystal. The learned potential PET-MAD proposed starts, and r²SCAN relaxed them. PBEsol and RPBE are single points on those structures, scaled to each one's own volume, and might themselves prefer others. All three share r²SCAN's corrections for a denser k-mesh and for elastic images. Relaxations were at a fixed lattice, at 420 eV on a 3×3×3 Γ-centred mesh. The pairs' began shaken, and any symmetry that they nearly ended with was then made exact. The guests' values are from final single points at 500 eV, on a 4×4×4 shifted mesh, with Gaussian smearing of 0.2 eV extrapolated to none. The denser mesh is 6×6×6 shifted, with r²SCAN's density held, so VASP warns of its stress and forces, which aren't used. The ratios of the host's axes are r²SCAN's in our DFT code, another code. The potential relaxed 26 placings of the pair, and r²SCAN 4 of those: the nearest few, and the potential's lowest. So a lower form, or a bound one further apart, can have been missed. Sites are compared without the correction for images, in the limit where the host is rich in Si, and another composition can favour another site. No run with a guest had spin.", "definitions": "A binding energy is the total energy of the two lone guests' cells, less that of the pair's cell and the perfect one, so it's positive where they attract. It's corrected for each cell's elastic energy with its periodic images, by point dipoles in an anisotropic continuum, from r²SCAN's stresses and stiffness in all three methods. Each guest is on the site that r²SCAN found lowest for it alone, of those listed as tried, and may shift in a pair. Only the lowest place of each sort is given, and another, such as a second kind of void, can lie within 0.03 eV. The host lacks only the atoms that the guests replace. No further vacancy, antisite or third guest takes part, and nothing precipitates, though any of those may lie far lower. Spins are collinear, with no spin–orbit coupling. A relaxation volume is that by which the free crystal would swell, and a moment is that in the atom's own sphere. A guest's neighbours are the host's atoms up to 0.35 Å beyond its nearest. A lone guest's offset of under 0.1 Å from its site may only be left from a shaken start.", "lab_check": "Pairs in compounds haven't been checked against measurements.", "known_errors": "The cell's size is probably the largest error. Going from 108 to 256 atoms moved r²SCAN's binding energy of the closest pair by 0.004 eV (2%) for Al–Al in Cu and 0.005 (10%) for Cu–Cu in Al, but by 0.08 (48%) for Ti–O in Al, whose greatest fell by 0.06 (60%). So one of under about 0.1 eV may be the cell's, even where the methods agree. Relaxing at the coarser settings can leave 0.02 eV, which is 20% of a weak binding of 0.1 eV. In five cases, denser meshes moved r²SCAN's by up to 0.024 eV (at most 14% of a case's largest), and the other two methods', with the shared correction, by up to 0.04 (at most 42%). In two, a higher cutoff with harder datasets moved them by up to 0.008 eV (5%). Those tests moved a lone guest's relaxation volume by up to 1.3 Å³ (20%). A harder search with the same potential, from another seed, found no lower pair in 6 of 6 cases. All these tests were in Al or Cu, but for one of the self-consistent mesh in Mo. Halving the smearing moves a binding energy by 0.005 eV on average (5% of a weak one), and by up to 0.025. No second code has repeated these values.", "host's_volume_per_atom_Å³": {"r²SCAN": 11.9, "PBEsol": 11.84, "RPBE": 12.47}, "lone_guests_in_r²SCAN": {"Al": {"site": "in place of Si", "other_sites_tried_eV_above_it": {"in place of Ni": 1.66, "started between the sites, but a host atom then left its own site": 3.18}, "neighbours_Å": "3 Ni at 2.37, 2 Ni at 2.43, 1 Ni at 2.47, 2 Si at 2.68", "off_its_site_Å": 0.1, "Bader_charge": 1.91, "relaxation_volume_Å³": 1.5, "principal_elastic_dipoles_eV": [1.3, 1.5, 2.1]}}, "pairs": [{"distance_Å": 2.72, "binding_energy_eV": {"r²SCAN": -0.061, "PBEsol": -0.052, "RPBE": -0.05}, "of_which_the_corrections_eV": {"for_images": 0.002, "to_the_densest_mesh": 0.001}, "r²SCAN": {"their_sites'_distance_Å": 2.65, "shared_neighbours": 2, "change_in_relaxation_volume_Å³": 0.2, "host's_largest_move_Å": 0.13, "first Al": {"neighbours_Å": "2 Ni at 2.37, 1 Ni at 2.38, 1 Ni at 2.43, 1 Ni at 2.44, 1 Ni at 2.49, 1 Si at 2.66", "off_its_site_Å": 0.09, "Bader_charge": 1.87}, "second Al": {"neighbours_Å": "2 Ni at 2.37, 1 Ni at 2.38, 1 Ni at 2.43, 1 Ni at 2.44, 1 Ni at 2.49, 1 Si at 2.66", "off_its_site_Å": 0.09, "Bader_charge": 1.87}}}, {"distance_Å": 2.98, "binding_energy_eV": {"r²SCAN": 0.013, "PBEsol": 0.008, "RPBE": 0.014}, "of_which_the_corrections_eV": {"for_images": 0.001, "to_the_densest_mesh": 0.0}, "r²SCAN": {"their_sites'_distance_Å": 3.16, "shared_neighbours": 2, "change_in_relaxation_volume_Å³": 0.2, "host's_largest_move_Å": 0.17, "first Al": {"neighbours_Å": "1 Ni at 2.35, 2 Ni at 2.37, 2 Ni at 2.45, 1 Ni at 2.50, 2 Si at 2.70", "off_its_site_Å": 0.13, "Bader_charge": 1.89}, "second Al": {"neighbours_Å": "2 Ni at 2.37, 1 Ni at 2.39, 2 Ni at 2.44, 1 Ni at 2.49, 2 Si at 2.68", "off_its_site_Å": 0.13, "Bader_charge": 1.91}}}, {"distance_Å": 3.28, "binding_energy_eV": {"r²SCAN": -0.013, "PBEsol": -0.013, "RPBE": -0.01}, "of_which_the_corrections_eV": {"for_images": 0.001, "to_the_densest_mesh": 0.002}, "r²SCAN": {"their_sites'_distance_Å": 3.33, "shared_neighbours": 2, "change_in_relaxation_volume_Å³": 0.1, "host's_largest_move_Å": 0.15, "first Al": {"neighbours_Å": "2 Ni at 2.37, 1 Ni at 2.38, 1 Ni at 2.42, 1 Ni at 2.44, 1 Ni at 2.49, 1 Si at 2.68, 1 Si at 2.70", "off_its_site_Å": 0.13, "Bader_charge": 1.91}, "second Al": {"neighbours_Å": "1 Ni at 2.36, 2 Ni at 2.38, 1 Ni at 2.43, 1 Ni at 2.44, 1 Ni at 2.46, 1 Si at 2.67, 1 Si at 2.68", "off_its_site_Å": 0.07, "Bader_charge": 1.92}}}, {"distance_Å": 3.85, "binding_energy_eV": {"r²SCAN": -0.042, "PBEsol": -0.039, "RPBE": -0.036}, "of_which_the_corrections_eV": {"for_images": 0.002, "to_the_densest_mesh": 0.001}, "r²SCAN": {"their_sites'_distance_Å": 3.8, "shared_neighbours": 2, "change_in_relaxation_volume_Å³": 0.1, "host's_largest_move_Å": 0.12, "first Al": {"neighbours_Å": "1 Ni at 2.35, 2 Ni at 2.37, 1 Ni at 2.42, 1 Ni at 2.43, 1 Ni at 2.47, 1 Si at 2.67, 1 Si at 2.68", "off_its_site_Å": 0.1, "Bader_charge": 1.92}, "second Al": {"neighbours_Å": "1 Ni at 2.35, 2 Ni at 2.37, 1 Ni at 2.42, 1 Ni at 2.43, 1 Ni at 2.47, 1 Si at 2.67, 1 Si at 2.68", "off_its_site_Å": 0.1, "Bader_charge": 1.92}}}], "greatest_binding_energy_of_these_eV": {"r²SCAN": 0.013, "PBEsol": 0.008, "RPBE": 0.014}, "the_methods'_agreement": {"the_closest_form": "repels in r²SCAN, PBEsol and RPBE", "each_method's_lowest_form": "is within 0.02 eV of no binding in r²SCAN, PBEsol and RPBE", "methods_that_prefer_another_form_than_r²SCAN's_by_over_0.02_eV": "none"}, "atoms_near_r²SCAN's_lowest_pair_Å": "Al 0.00 0.00 0.00; Al 2.52 0.00 1.60; Ni 1.69 0.00 -1.64; Ni -1.03 1.78 1.17; Ni -1.03 -1.78 1.17; Ni 1.56 1.84 0.44; Ni 1.56 -1.84 0.44; Ni 4.23 0.00 3.26; Ni 4.17 1.73 1.14; Ni 4.17 -1.73 1.14; Ni 1.64 0.00 3.93; Ni -0.91 0.00 -2.33; Si 0.70 1.69 2.63; Si 0.70 -1.69 2.63; Si -1.84 1.67 -1.04; Si -1.84 -1.67 -1.04; Si 5.08 0.00 -0.09; Si -2.55 0.00 1.71; Si 3.25 1.68 -1.03; Si 3.25 -1.68 -1.03; Ni -0.89 0.00 3.23; Si 2.55 -3.36 1.77; Si 2.55 3.36 1.77; Si -0.05 -3.37 -0.16; Si -0.05 3.37 -0.16; Si 0.69 1.66 -2.89; Si 0.69 -1.66 -2.89", "run_times": ["a reference's energy against its size, by r²SCAN in VASP, 3 runs (4 to 8 atoms): 200 to 847 s each on 32 vCPUs (AMD EPYC).", "a reference's energy against its size, by PBEsol in VASP (8 atoms): 581 s on 32 vCPUs (AMD EPYC).", "a reference's energy against its size, by RPBE in VASP (8 atoms): 678 s on 32 vCPUs (AMD EPYC).", "a relaxation by r²SCAN at the quick settings, in VASP, 10 runs (96 to 97 atoms): 3,004 to 8,721 s each on 32 vCPUs (AMD EPYC, Intel Xeon).", "the strained host, for its stiffness, by r²SCAN in VASP, 6 runs (8 atoms): 1,081 to 1,292 s each on 32 vCPUs (AMD EPYC).", "tests of the perfect cell for a distortion and a moment, by r²SCAN in VASP (96 atoms): 10,578 s on 32 vCPUs (AMD EPYC).", "a single point by r²SCAN at the final settings, and on a denser mesh with its density held, in VASP, 8 runs (96 to 97 atoms): 3,361 to 17,935 s each on 32 vCPUs (AMD EPYC, Intel Xeon).", "a search with the learned potential PET-MAD, 5 runs: 28 to 142 s each on 8 vCPUs (AMD EPYC, Intel Xeon).", "a single point by PBEsol at the final settings, in VASP, 6 runs (96 atoms): 637 to 3,191 s each on 32 vCPUs (AMD EPYC, Intel Xeon).", "a single point by RPBE at the final settings, in VASP, 6 runs (96 atoms): 925 to 3,201 s each on 32 vCPUs (AMD EPYC, Intel Xeon)."]}